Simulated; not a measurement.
{"formula": "FrK(ClO4)2", "space_group": "R-3m", "property": "effective masses", "method": {"name": "r²SCAN without spin–orbit coupling or phonons, as the bare bands' conductivity masses, averaged over each edge's carriers at 300 K", "program": "The DFT code and BoltzTraP2 26.3.1"}, "notes": ["A carrier's mass is the harmonic mean over directions.", "The distance to the next band is the least at one k-point, among the states within 0.1 eV of the edge.", "Coordinates of k are in the reciprocal axes of the conventional cell.", "The remaining notes are on the crystal's structure and ground state.", "Nearly all the compounds of Fr from which the hull is built are copies of like elements' compounds, so a missing competing phase is likelier than usual.", "The gap in r²SCAN is typically 20 to 30% too narrow, by our tests."], "caution": "Some of these results are doubtful; see the notes after them.", "structure": {"cell": {"a": 5.797, "c": 21.931}, "sites": [["Fr", "3a", 0, 0, 0], ["K", "3b", 0, 0, 0.5], ["Cl", "6c", 0, 0, 0.2322], ["O", "6c", 0, 0, 0.1662], ["O", "18h", 0.136, 0.864, 0.2547]], "relaxed_in": "r²SCAN", "starting_structure": "a guess, made by putting other elements into another crystal's structure, with its cell estimated from like compounds, by learned potentials and a fit to DFT's volumes"}, "values": {"electron_mass_mₑ": 0.53, "electron_masses_by_direction_mₑ": {"in the ab plane": 0.54, "along c": 0.52}, "electron_density_of_states_mass_mₑ": 0.53, "effective_density_of_conduction_states_at_300_K_per_cm3": 9.6e+18, "conduction_bottom_at": "Γ", "distance_to_the_next_conduction_band_eV": 1.31, "hole_mass_mₑ": 24, "hole_masses_by_direction_mₑ": {"in the ab plane": 25, "along c": 21}, "hole_density_of_states_mass_mₑ": 27, "effective_density_of_valence_states_at_300_K_per_cm3": 3.6e+21, "valence_top_at": "near k = (0.15, 0, 0.07)", "distance_to_the_next_valence_band_eV": 0.0}, "ground_state": {"method": "r²SCAN", "program": "dft", "energy_above_hull_meV_per_atom": 22, "magnetic_order": "none"}, "notes_on_the_results": {"notes": ["The valence band comes within 0.02 eV of its top at Γ too."], "on_the_method": {"known_error": "We have no test on bands as narrow as its holes', whose masses depend strongly on the functional, and whose real carriers often hop as small polarons, while in our tests the electrons' masses of 12 semiconductors were 8% off HSE06's."}}, "run_times": {"this_property": ["r²SCAN single point with band energies, 4 runs (12 atoms, 50 k-points): from 7 s (bands at 1 k-point) to 25 s (bands at 81 k-points) on 4 vCPUs (Intel Xeon), summing to 70 s.", "r²SCAN single point with band energies, 2 runs (12 atoms, 50 k-points, bands at 320 k-points): 11 to 20 s each on 16 vCPUs.", "BoltzTraP2, band interpolation and Boltzmann transport (12 atoms, 7 bands, 144 irreducible k-points): 8 s on 4 vCPUs (AMD EPYC).", "Together these used 13 vCPU-minutes."]}}